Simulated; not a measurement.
{"property": "segregation of a dopant, solute or vacancy to a planar fault", "host": "TiN", "host_structure": "rock-salt", "fault": "coherent twin boundary through the cations on (1 1 1)", "guest": "Ru on a site of Ti", "series": ["Guests on sites of Ti at the coherent twin boundary through the cations on (1 1 1) in rock-salt TiN"], "definition": "A segregation energy is that of the cell with the guest at a site, less that with it at the reference, 7.4 Å from the fault's middle. A negative one means that the fault binds the guest. The crystal is mirrored across the boundary.", "method": "r²SCAN, with plane waves and PAW, in a fixed periodic cell of 252 sites, in which the faults lie 17 Å apart and the guest 9.0 Å from its images. The learned potential PET-MAD, which knows no charge, relaxed 12 starts, with the guest or its neighbours pushed off each site. r²SCAN relaxed every atom, from each ideal site and from a form off it, keeping each start's symmetry. The plane waves faded out smoothly about a cutoff of 510 eV, with Gaussian smearing of 0.2 eV, and energies are taken to zero width. It was relaxed on 3×3×1 k-points, and its energy is on 8×8×2. The DFT code's search for lower electronic states ran on each final structure, on the coarser mesh, and included magnetic ones. PBEsol and RPBE repeated the main sites as single points on r²SCAN's structures, at 480 and 480 eV. The structures were scaled by 0.993 for PBEsol and 1.010 for RPBE, which brings the pure host to that functional's own volume. There is no spin–orbit coupling, and no vibration or temperature. Neighbours are listed out to 2.58 Å, or to 1.22 times the nearest one's distance if that is more. The guest was also pushed 0.3 Å and relaxed again, at the twin's own site along the normal and both ways in the plane, and at the farthest site along the normal.", "known_errors": "These segregation energies haven't been checked against measurements. Wider or longer cells, or denser k-meshes, moved the energies of ten substitutional solutes in nonmagnetic elemental metals by 0.005 eV (5%) on average, and at most by 0.02. Larger cells weren't tried in compounds. A search with three times the starts and no symmetry changed one of 13 cases drawn at random, none of them an interstitial, by over 0.01 eV. That was Ni in TiN, by 0.06, which can leave its site in several directions. A metal's expansion is an estimate, corrected by the finer mesh's stress and a guessed stiffness, and can differ by 0.05 Å from its relaxed structure's.", "segregation_energy_on_the_site_nearest_the_fault's_middle_eV": {"r2SCAN": -0.203, "PBEsol": -0.122, "RPBE": -0.293}, "agreement": "The methods agree on the sign. They span 0.171, or 83% of their mean size.", "sites": [{"height_ang": 0.0, "segregation_energy_eV": {"r2SCAN": -0.203, "PBEsol": -0.122, "RPBE": -0.293}, "r2SCAN": {"without_the_guest": {"neighbours_ang": "6 N at 2.159", "bader_charge_e": 1.68}, "neighbours_ang": "4 N at 2.088", "move_off_the_site_ang": 0.54, "bader_charge_e": 0.51, "segregation_on_the_coarser_mesh_eV": -0.286}}, {"height_ang": -2.48, "segregation_energy_eV": {"r2SCAN": -0.049, "PBEsol": -0.073, "RPBE": -0.061}, "r2SCAN": {"without_the_guest": {"neighbours_ang": "3 N at 2.096, 3 N at 2.116", "bader_charge_e": 1.88}, "neighbours_ang": "3 N at 2.120, 3 N at 2.164", "move_off_the_site_ang": 0.14, "bader_charge_e": 0.98, "segregation_on_the_coarser_mesh_eV": -0.117}}, {"height_ang": -4.94, "segregation_energy_eV": {"r2SCAN": -0.004}, "r2SCAN": {"without_the_guest": {"neighbours_ang": "3 N at 2.113, 3 N at 2.126", "bader_charge_e": 1.82}, "neighbours_ang": "3 N at 2.138, 3 N at 2.159", "move_off_the_site_ang": 0.06, "bader_charge_e": 0.98, "segregation_on_the_coarser_mesh_eV": -0.038}}, {"height_ang": -7.37, "role": "the reference", "stands_at_eV": 0.0, "r2SCAN": {"without_the_guest": {"neighbours_ang": "3 N at 2.111, 3 N at 2.120", "bader_charge_e": 1.83}, "neighbours_ang": "3 N at 2.145, 3 N at 2.150", "move_off_the_site_ang": 0.01, "bader_charge_e": 0.98}}], "change_in_the_fault's_energy_for_each_percent_of_those_sites_mJ_per_m2": {"about": "It's an estimate for dilute guests spread at random, with no segregation. One part sums the energies on the 3 atomic planes of Ti nearest the fault, and is uncertain by about 0.3, from the reference alone. The other is from the fault's own stress, as each per cent changes the lattice by +0.012%, taken as alike along all axes.", "r2SCAN": -5.4, "its_parts": {"from_the_sites": -6.2, "from_the_lattice": 0.8}}, "relaxation_volume_at_the_reference_from_the_cell's_pressure_r2SCAN_ang3": 0.7, "clean_fault_r2SCAN": {"energy_mJ_per_m2": 437, "expansion_along_the_normal_ang": 0.09, "volume_for_each_site_ang3": 9.53}, "perfect_crystal_r2SCAN": {"space_group": "Fm-3m (225)", "unstrained_cell_to_which_the_indices_refer": {"a_ang": 4.232, "b_ang": 4.232, "c_ang": 4.232, "alpha": 90.0, "beta": 90.0, "gamma": 90.0}, "bulk_modulus_at_fixed_shape_and_sites_GPa": 296}, "structures_r2SCAN": {"about": "The atoms are those nearest the guest, in Å from it, with z along the fault's normal.", "cell_ang": [[8.978, 0.0, 0.0], [-4.489, 7.775, 0.0], [0.0, 0.0, 34.388]], "at_a_height_of_0.0_ang": ["Ru 0.000 0.000 0.000", "N -0.492 1.543 -1.317", "N -0.492 1.543 1.317", "N 1.090 -1.198 -1.317", "N 1.090 -1.198 1.317", "Ti 1.054 2.365 0.000", "Ti 2.575 -0.270 0.000", "Ti 1.026 0.593 -2.437", "Ti 1.026 0.593 2.437", "N -2.048 -1.183 -1.335", "N -2.048 -1.183 1.335", "Ti 1.064 -2.884 0.000", "Ti -1.966 2.363 0.000", "Ti -0.482 -1.976 -2.458", "Ti -0.482 -1.976 2.458", "Ti -1.953 0.571 -2.458", "Ti -1.953 0.571 2.458", "N 2.558 1.477 -1.304", "N 2.558 1.477 1.304", "Ti -1.983 -2.824 0.000", "Ti -3.438 -0.305 0.000", "N -0.456 -0.263 -3.686", "N -0.456 -0.263 3.686"], "at_the_reference": ["Ru 0.000 0.000 0.000", "N -1.518 -0.877 -1.235", "N 0.000 1.753 -1.235", "N 1.518 -0.877 -1.235", "N 1.517 0.876 1.248", "N 0.000 -1.751 1.248", "N -1.517 0.876 1.248", "Ti -1.488 -0.859 2.442", "Ti 1.492 2.586 0.016", "Ti 0.000 1.718 2.442", "Ti -1.494 -2.586 0.016", "Ti 2.986 -0.001 0.016", "Ti 1.488 -0.859 2.442", "Ti 1.494 -2.586 0.016", "Ti -2.986 -0.001 0.016", "Ti -1.492 2.586 0.016", "Ti 1.500 0.866 -2.443", "Ti 0.000 -1.732 -2.443", "Ti -1.500 0.866 -2.443", "N 0.000 0.000 -3.648", "N 2.987 1.725 -1.211", "N 0.000 -3.449 -1.211", "N -2.987 1.725 -1.211", "N 2.989 -1.726 1.226", "N 0.000 3.452 1.226", "N -2.989 -1.726 1.226", "N 0.000 0.000 3.680"]}, "run_times": ["r²SCAN relaxation of the perfect crystal, in the DFT code (2 atoms): 21 s on 8 vCPUs (AMD EPYC).", "a search of a boundary's structures on the learned potential PET-MAD (28 atoms): 35 s on 16 vCPUs (Intel Xeon).", "r²SCAN relaxation of a fault, with single points of it and of the perfect crystal, in the DFT code (28 atoms): 541 s on 16 vCPUs (AMD EPYC).", "a search of a guest's sites and forms on the learned potential PET-MAD (252 atoms): 89 s on 16 vCPUs (AMD EPYC).", "r²SCAN runs of the wide cell without a guest, in the DFT code, 2 runs (252 atoms): 203 to 843 s each on 16 vCPUs (AMD EPYC, Intel Xeon).", "r²SCAN relaxation and single point of a guest at one site, in the DFT code, 12 runs (252 atoms): 1,071 to 9,287 s each on 32 vCPUs (AMD EPYC, Intel Xeon).", "PBEsol search for the perfect crystal's volume, in the DFT code (2 atoms): 8 s on 8 vCPUs (AMD EPYC).", "PBEsol single points on r²SCAN's structures, in the DFT code, 3 runs (252 atoms): 1,551 to 1,798 s each on 16 vCPUs (AMD EPYC 9755).", "RPBE search for the perfect crystal's volume, in the DFT code (2 atoms): 6 s on 8 vCPUs (AMD EPYC).", "RPBE single points on r²SCAN's structures, in the DFT code, 3 runs (252 atoms): 1,439 to 2,437 s each on 16 vCPUs (Intel Xeon 6975P-C)."]}